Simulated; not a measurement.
{"material": "Fm-3m Au(111) on Pnma Sr₂Sn(100)", "family": "metals on semiconductors and insulators", "design": {"substrate": "Sr2Sn", "film": "Au", "fit": 1}, "method": "One abrupt interface between two stoichiometric slabs in vacuum, at 0 K, with the film strained to the substrate. Indices are on the axes of each space group's standard setting. Each crystal was relaxed beforehand in r²SCAN+rVV10 in VASP. The learned potential PET-MAD ranked its faces and endings, and with D3 chose the arrangement, and but for magnetic metals and some other magnets set the film's thinning and inner displacements and each slab's far face, which DFT holds as they are. r²SCAN+rVV10 in our DFT code (PAW, 480 eV, dipole correction) relaxed up to 6 Å on each side of the interface, and the same atoms of each slab alone, for up to three pairs of endings. The values are those of the pair with the highest work of separation less the cost of its two cuts, which is the potential's less what the bare slabs gain in DFT. Band edges are those of the unstrained bulk crystals in HSE06, plus any spin–orbit shift from r²SCAN in VASP, lined up by the atoms' potentials in each slab's middle, and followed to the interface along any field there.", "check_against_measurements": {"summary": "The barriers were compared with published measurements on 249 pairs, whatever face was measured and with a pair's two barriers related by its measured gap, and were 0.45 eV off for electrons and 0.53 for holes (root mean square), with the largest misses on wide gaps. Their differences between two substrates under one metal beat predicting none, though for electrons only narrowly without the gaps of over 5 eV, but those between two metals on one substrate didn't: they were 0.44 eV off against 0.38, though 70% of those measured at 0.2 eV or more had the right sign. The works were compared with those of 62 pairs, mostly from liquid drops on ceramics or glass and then raised by 28% (the median by which the solid metals' calculated surface energies exceed their liquids' measured surface tensions), and were 0.76 J/m² too high on average, most of all on nitrides, SiC and diamond, and their differences were worse than predicting none (1.04 against 0.54 J/m²). The dipole is unchecked. Where two metals' barriers were calculated to differ by 0.65 eV or more, the measured difference was typically a third of that, so a ranking of metals is the calculation's, and may not hold in real contacts. The 25 electron barriers that were calculated at 0.6 eV or less, with 1.5 eV or more for holes, were 0.5 eV too low on average. About a fifth of the library was added after this comparison: most of its magnets, ordered alloys and semimetals, every crystal of over 24 atoms, and those with Pr, Nd or a noble gas. Eleven electron barriers with those metals, seven of them Cr's, were then 0.77 eV off, or 0.43 without Cr on BN, which was 2.2 eV too low. Three more were stopped unfinished.", "properties": {"electron barrier": {"bar": "missed, with an error in a change of substrate of 0.63 eV, against a bar of 0.40 and 1.31 for predicting no change", "least_change_taken_as_resolved": "0.65 eV"}, "hole barrier": {"bar": "missed, with an error in a change of substrate of 0.80 eV, against a bar of 0.40 and 1.71 for predicting no change", "least_change_taken_as_resolved": "0.8 eV"}}, "failed": {"a barrier's change between two metals on one substrate": "an error of 0.44 eV, against a bar of 0.40 and 0.38 for predicting no change", "work of separation": "an error in a change of 1.04 J/m², against a bar of 0.45 and 0.54 for predicting no change"}}, "warnings": ["Nothing tests how far the two crystals would react in time, or whether this interface could be grown. Other faces, endings or oxygen contents can give very different values."], "caution": "Some of these results are doubtful; see the notes after them.", "substrate": {"formula": "Sr2Sn", "space_group": "Pnma", "lattice_lengths_A": [8.388, 5.35, 10.078], "face": "(100)", "cells_in_the_ending": 1, "outer_planes_before_relaxing": "Sr, Sr at 1.1 Å, Sn₂ at 1.9 Å, Sr at 2.7 Å", "on_the_relaxed_bare_face": "each element's outermost atom lies at a depth of 0.0 Å for Sr and 1.3 Å for Sn", "hse06_gap_eV": 0.53, "r2scan_rvv10_gap_without_spin_orbit_coupling_eV": 0.47, "spin_orbit_coupling_included": true, "bare_ionisation_energy_eV": 2.36, "bare_electron_affinity_eV": 1.83}, "film": {"formula": "Au", "space_group": "Fm-3m", "lattice_lengths_A": [4.112, 4.112, 4.112], "face": "(111)", "cells_in_the_ending": 1, "outer_planes_before_relaxing": "Au, Au at 2.4 Å", "note": "The lattice lengths are the unstrained crystal's, and the bare levels the strained film's.", "bare_work_function_eV": 5.26}, "fit": "15 cells of Au(111) on 2 of Sr₂Sn(100), with [31-4] along [001], in 107.8 Å² and 147 atoms; the film is strained by +2.7% and −4.4% in the plane and +1.2% along its normal", "values": {"electron_barrier_eV": 0.51, "hole_barrier_eV": 0.02, "work_of_separation_J_per_m2": 1.89, "shortest_distance_across_A": 2.58, "interface_dipole_eV": 2.93}, "standard_errors": {"electron_barrier_eV": 0.2, "hole_barrier_eV": 0.2, "interface_dipole_eV": 0.2}, "definitions": {"electron_barrier_eV": "The substrate's conduction edge less the Fermi level.", "hole_barrier_eV": "The Fermi level less the substrate's valence edge.", "work_of_separation_J_per_m2": "The energy to part the interface into two relaxed slabs, with the film still strained.", "shortest_distance_across_A": "The shortest distance between an atom of the substrate and one of the film.", "interface_dipole_eV": "How far joining raises the film's levels against the substrate's, from where a common vacuum level puts them.", "standard_errors": "Rough allowances for tied endings, a field in a slab, charge in r²SCAN's bands or a semimetal's gap on the k-mesh. They aren't statistical, and leave out the method's own error."}, "search": ["the learned potential PET-MAD, with D3's dispersion, relaxed 32 placings, and has a work of separation of 1.81 J/m² for this one", "Sr₂Sn ends, before relaxing and in one cell of its face, in Sr, Sr at 1.1 Å, Sn₂ at 1.9 Å, Sr at 2.7 Å"], "other_endings": [], "bonding": "shortest distance across 2.58 Å (Au–Sn, the film's atom first); contacts within 1.17 times their covalent radii and 0.7 Å of both atoms' shortest: Au–Sn 3.7 per nm² at 2.58–2.75 Å, Au–Sr 27.8 per nm² at 3.03–3.77 Å", "structure": {"cell_A": [[0.0, 10.078, 0.0], [-10.701, 0.0, 0.0], [0.0, 0.0, 50.4]], "symbols": "Sr Sr Sn Sn Sr Sr Sr Sr Sn Sn Sr Sr Sr Sr Sn Sn Sr Sr Sr Sr Sn Sn Sr Sr Sr Sr Sn Sn Sr Sr Sr Sr Sn Sn Sr Sr Sr Sr Sn Sn Sr Sr Sr Sr Sn Sn Sr Sr Sr Sr Sn Sn Sr Sr Sr Sr Sn Sn Sr Sr Sr Sr Sn Sn Sr Sr Sr Sr Sn Sn Sr Sr Au Au Au Au Au Au Au Au Au Au Au Au Au Au Au Au Au Au Au Au Au Au Au Au Au Au Au Au Au Au Au Au Au Au Au Au Au Au Au Au Au Au Au Au Au Au Au Au Au Au Au Au Au Au Au Au Au Au Au Au Au Au Au Au Au Au Au Au Au Au Au Au Au Au Au", "substrate_atoms": 72, "positions_from_the_learned_potential_A": [[-4.01, 8.2, 7.22], [-4.01, 4.12, 7.7], [-1.33, 6.24, 8.49], [-4.01, 1.13, 8.94], [-1.33, 9.5, 9.66], [-1.33, 3.24, 10.63], [-4.01, 6.86, 11.08], [-4.01, 0.74, 12.25], [-1.34, 9.0, 13.03], [-4.01, 3.96, 13.05], [-1.34, 5.78, 13.82], [-1.34, 1.82, 14.96], [-4.01, 8.25, 15.31], [-4.01, 4.3, 16.44], [-1.34, 6.12, 17.22], [-4.01, 1.08, 17.24], [-1.34, 9.33, 18.02], [-1.34, 3.21, 19.15], [-4.01, 6.86, 19.51], [-4.01, 0.74, 20.64], [-1.34, 9.0, 21.42], [-4.01, 3.96, 21.43], [-1.34, 5.78, 22.21], [-1.34, 1.82, 23.34], [-4.01, 8.25, 23.7], [-4.01, 4.3, 24.83], [-1.34, 6.12, 25.61], [-4.01, 1.08, 25.63], [-1.35, 9.36, 26.46], [-1.05, 2.98, 27.67], [-4.08, 6.87, 27.96], [-4.16, 0.53, 29.24], [-1.4, 8.93, 29.68], [-3.87, 3.78, 29.2], [-1.34, 5.79, 30.85], [-1.87, 1.77, 31.95], [-9.36, 8.2, 7.22], [-9.36, 4.12, 7.7], [-6.68, 6.24, 8.49], [-9.36, 1.13, 8.94], [-6.68, 9.5, 9.66], [-6.68, 3.24, 10.63], [-9.36, 6.86, 11.08], [-9.36, 0.74, 12.25], [-6.69, 9.0, 13.03], [-9.36, 3.96, 13.05], [-6.69, 5.78, 13.82], [-6.69, 1.82, 14.96], [-9.36, 8.25, 15.31], [-9.36, 4.3, 16.44], [-6.69, 6.12, 17.22], [-9.36, 1.08, 17.24], [-6.69, 9.33, 18.02], [-6.69, 3.21, 19.15], [-9.36, 6.86, 19.51], [-9.36, 0.74, 20.64], [-6.69, 9.0, 21.42], [-9.36, 3.96, 21.43], [-6.69, 5.78, 22.21], [-6.69, 1.82, 23.34], [-9.36, 8.25, 23.7], [-9.36, 4.3, 24.83], [-6.69, 6.12, 25.61], [-9.36, 1.08, 25.63], [-6.68, 9.36, 25.97], [-6.89, 2.97, 27.71], [-9.43, 6.92, 27.88], [-9.27, 0.34, 30.57], [-6.89, 8.98, 28.97], [-9.32, 3.83, 30.02], [-7.0, 6.41, 30.89], [-6.72, 2.76, 32.41], [-1.74, 5.77, 43.18], [-3.39, 6.21, 40.71], [-2.91, 4.65, 38.31], [-1.64, 5.8, 35.98], [-3.13, 6.28, 33.57], [-9.59, 6.44, 43.18], [-0.54, 6.89, 40.71], [-0.05, 5.32, 38.31], [-9.51, 6.39, 35.92], [-0.38, 7.01, 33.54], [-6.74, 7.11, 43.18], [-8.39, 7.56, 40.71], [-7.9, 5.99, 38.31], [-6.68, 7.12, 35.94], [-8.31, 7.38, 33.55], [-2.46, 3.08, 43.18], [-4.11, 3.53, 40.71], [-3.62, 1.96, 38.31], [-2.32, 3.04, 35.94], [-4.4, 4.96, 31.44], [-10.31, 3.75, 43.18], [-1.25, 4.2, 40.71], [-0.77, 2.63, 38.31], [-10.14, 3.72, 35.88], [-1.08, 4.25, 33.65], [-7.45, 4.43, 43.18], [-9.1, 4.87, 40.71], [-8.61, 3.3, 38.31], [-7.39, 4.39, 35.8], [-9.23, 4.91, 32.58], [-4.6, 5.1, 43.18], [-6.25, 5.54, 40.71], [-5.76, 3.98, 38.31], [-4.49, 5.08, 35.99], [-5.17, 8.2, 33.49], [-3.17, 0.39, 43.18], [-4.82, 0.84, 40.71], [-4.33, 9.35, 38.31], [-3.1, 0.41, 35.82], [-4.48, 0.75, 33.4], [-0.32, 1.07, 43.18], [-1.97, 1.51, 40.71], [-1.48, 10.02, 38.31], [-0.28, 1.08, 35.8], [-3.87, 3.44, 33.67], [-8.17, 1.74, 43.18], [-9.81, 2.18, 40.71], [-9.33, 0.62, 38.31], [-8.08, 1.73, 35.83], [-9.8, 2.23, 33.37], [-5.31, 2.41, 43.18], [-6.96, 2.85, 40.71], [-6.47, 1.29, 38.31], [-5.28, 2.38, 35.85], [-6.05, 5.56, 33.66], [-1.03, 8.46, 43.18], [-2.68, 8.9, 40.71], [-2.19, 7.34, 38.31], [-1.03, 8.52, 35.87], [-2.63, 8.71, 32.11], [-8.88, 9.13, 43.18], [-10.53, 9.57, 40.71], [-10.04, 8.01, 38.31], [-8.89, 9.11, 35.95], [-10.7, 9.67, 33.37], [-6.03, 9.8, 43.18], [-7.67, 0.17, 40.71], [-7.19, 8.68, 38.31], [-5.98, 9.8, 35.84], [-7.87, 0.07, 33.57], [-3.88, 7.78, 43.18], [-5.53, 8.23, 40.71], [-5.05, 6.66, 38.31], [-3.8, 7.82, 35.93], [-6.21, 9.68, 31.43]], "relaxed_positions_A": [[-4.01, 8.2, 7.22], [-4.01, 4.12, 7.7], [-1.33, 6.24, 8.49], [-4.01, 1.13, 8.94], [-1.33, 9.5, 9.66], [-1.33, 3.24, 10.63], [-4.01, 6.86, 11.08], [-4.01, 0.74, 12.25], [-1.34, 9.0, 13.03], [-4.01, 3.96, 13.05], [-1.34, 5.78, 13.82], [-1.34, 1.82, 14.96], [-4.01, 8.25, 15.31], [-4.01, 4.3, 16.44], [-1.34, 6.12, 17.22], [-4.01, 1.08, 17.24], [-1.34, 9.33, 18.02], [-1.34, 3.21, 19.15], [-4.01, 6.86, 19.51], [-4.01, 0.74, 20.64], [-1.34, 9.0, 21.42], [-4.01, 3.96, 21.43], [-1.34, 5.78, 22.21], [-1.34, 1.82, 23.34], [-4.01, 8.25, 23.7], [-4.01, 4.3, 24.83], [-1.34, 6.12, 25.61], [-4.01, 1.08, 25.63], [-1.34, 9.35, 26.46], [-1.09, 2.99, 27.65], [-4.08, 6.87, 27.94], [-4.16, 0.51, 29.24], [-1.38, 8.95, 29.71], [-3.94, 3.77, 29.23], [-1.34, 5.82, 30.84], [-1.86, 1.8, 31.9], [-9.36, 8.2, 7.22], [-9.36, 4.12, 7.7], [-6.68, 6.24, 8.49], [-9.36, 1.13, 8.94], [-6.68, 9.5, 9.66], [-6.68, 3.24, 10.63], [-9.36, 6.86, 11.08], [-9.36, 0.74, 12.25], [-6.69, 9.0, 13.03], [-9.36, 3.96, 13.05], [-6.69, 5.78, 13.82], [-6.69, 1.82, 14.96], [-9.36, 8.25, 15.31], [-9.36, 4.3, 16.44], [-6.69, 6.12, 17.22], [-9.36, 1.08, 17.24], [-6.69, 9.33, 18.02], [-6.69, 3.21, 19.15], [-9.36, 6.86, 19.51], [-9.36, 0.74, 20.64], [-6.69, 9.0, 21.42], [-9.36, 3.96, 21.43], [-6.69, 5.78, 22.21], [-6.69, 1.82, 23.34], [-9.36, 8.25, 23.7], [-9.36, 4.3, 24.83], [-6.69, 6.12, 25.61], [-9.36, 1.08, 25.63], [-6.68, 9.34, 25.96], [-6.9, 2.89, 27.69], [-9.44, 6.9, 27.87], [-9.25, 0.35, 30.58], [-6.89, 8.96, 28.98], [-9.34, 3.8, 30.09], [-7.01, 6.39, 30.87], [-6.71, 2.77, 32.44], [-1.74, 5.84, 43.11], [-3.39, 6.29, 40.65], [-2.9, 4.72, 38.25], [-1.63, 5.83, 35.95], [-3.09, 6.29, 33.57], [-9.59, 6.51, 43.11], [-0.53, 6.96, 40.65], [-0.05, 5.39, 38.25], [-9.49, 6.4, 35.91], [-0.36, 7.01, 33.56], [-6.73, 7.18, 43.11], [-8.38, 7.63, 40.65], [-7.89, 6.06, 38.25], [-6.67, 7.17, 35.9], [-8.28, 7.35, 33.55], [-2.45, 3.15, 43.11], [-4.1, 3.6, 40.65], [-3.61, 2.03, 38.25], [-2.31, 3.07, 35.91], [-4.38, 5.01, 31.45], [-10.3, 3.83, 43.11], [-1.25, 4.27, 40.65], [-0.76, 2.71, 38.25], [-10.13, 3.73, 35.87], [-1.06, 4.25, 33.64], [-7.44, 4.5, 43.11], [-9.09, 4.94, 40.65], [-8.61, 3.38, 38.25], [-7.37, 4.41, 35.76], [-9.25, 4.92, 32.59], [-4.59, 5.17, 43.11], [-6.24, 5.61, 40.65], [-5.75, 4.05, 38.25], [-4.49, 5.11, 35.97], [-5.13, 8.2, 33.45], [-3.16, 0.47, 43.11], [-4.81, 0.91, 40.65], [-4.33, 9.42, 38.25], [-3.09, 0.45, 35.79], [-4.44, 0.76, 33.34], [-0.31, 1.14, 43.11], [-1.96, 1.58, 40.65], [-1.47, 10.1, 38.25], [-0.27, 1.1, 35.78], [-3.85, 3.47, 33.66], [-8.16, 1.81, 43.11], [-9.81, 2.25, 40.65], [-9.32, 0.69, 38.25], [-8.07, 1.75, 35.8], [-9.79, 2.23, 33.35], [-5.3, 2.48, 43.11], [-6.95, 2.93, 40.65], [-6.47, 1.36, 38.25], [-5.28, 2.41, 35.81], [-6.02, 5.58, 33.66], [-1.02, 8.53, 43.11], [-2.67, 8.97, 40.65], [-2.19, 7.41, 38.25], [-1.05, 8.55, 35.83], [-2.6, 8.72, 32.11], [-8.87, 9.2, 43.11], [-10.52, 9.64, 40.65], [-10.03, 8.08, 38.25], [-8.89, 9.12, 35.92], [-10.72, 9.68, 33.32], [-6.02, 9.87, 43.11], [-7.67, 0.24, 40.65], [-7.18, 8.75, 38.25], [-5.98, 9.83, 35.77], [-7.88, 0.04, 33.57], [-3.88, 7.86, 43.11], [-5.53, 8.3, 40.65], [-5.04, 6.74, 38.25], [-3.79, 7.85, 35.89], [-6.2, 9.69, 31.43]], "largest_force_eV_per_A": 0.029}, "notes_on_the_results": {"known_limit": "Against measurements of liquid metals on crystals with a gap, this method's works of separation did worse than predicting no change. They are those of ideal, clean faces, and can be many times the measured ones, above all on diamond, SiC and nitrides. ", "warnings": ["The Fermi level has reached r²SCAN's own valence band, whose carriers hold it back, so the barriers are less sure. The edges are read just behind the relaxed atoms.", "The joined cell has rearranged, moving an atom of Sr in Sr₂Sn by 1.6 Å and an atom of Au in Au by 2.8 Å, and another search could end elsewhere.", "The crystals have begun to react or mix, and the values include that. These atoms have lost at least half of their shortest bonds to their own crystal, and are bonded to the other: 2 Au of Au (from Au to Sn)."]}, "run_times": ["structure search with the learned potential PET-MAD and D3 (147 atoms): 332 s on 16 vCPUs (AMD EPYC).", "r²SCAN+rVV10 potentials and edges of a bulk crystal in our DFT code (12 atoms): 5 s on 16 vCPUs (AMD EPYC).", "HSE06 band edges of a bulk crystal in our DFT code (12 atoms): 15 s on 16 vCPUs (Intel Xeon).", "r²SCAN+rVV10 relaxation of a slab in our DFT code, 3 runs (72 to 147 atoms): 58 to 837 s each on 16 vCPUs (AMD EPYC).", "r²SCAN+rVV10 single point of a slab in our DFT code (147 atoms): 493 s on 60 vCPUs (Intel Xeon).", "r²SCAN+rVV10 single point of a slab in our DFT code, 2 runs (72 to 75 atoms): 85 to 149 s each on 16 vCPUs (AMD EPYC)."]}